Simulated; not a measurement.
{"formula": "Y3PtZn3Ge2", "space_group": "P-62m", "property": "Bader charges", "method": {"name": "r²SCAN, with Bader's analysis of the density", "program": "our DFT code", "known_error": "In our tests on over 100 crystals, our DFT code's and VASP's mean charges of an element differed by 0.01 e in the median, and by about 0.3 e at most, in perchlorates, where our DFT code's match a calculation with all the electrons."}, "notes": ["A Bader charge is not an oxidation state: in a salt it's usually smaller, and in an alloy it also counts how the atoms share the space.", "Our own script averages the atoms' charges, and gives any maximum of the density on a bond between two like atoms of a non-metal or metalloid to those atoms.", "Electrons between the atoms, as in an electride, count as an atom's unless the density has a maximum there.", "The values leave out spin–orbit coupling."], "values": {"mean_charges_e": {"Y": 1.66, "Pt": -1.78, "Zn": 0.02, "Ge": -1.64}, "mean_basin_volumes_Å3": {"Y": 15.7, "Pt": 26.4, "Zn": 16.3, "Ge": 27.1}}, "structure": {"cell": {"a": 6.961, "c": 4.207}, "sites": [["Y", "3f", 0.4129, 0, 0], ["Pt", "1a", 0, 0, 0], ["Zn", "3g", 0.7653, 0, 0.5], ["Ge", "2d", "1/3", "2/3", 0.5]], "relaxed_in": "r²SCAN", "starting_structure": "a guess, made by putting other elements into another crystal's structure, and relaxing or resizing it with learned potentials"}, "ground_state": {"method": "r²SCAN", "program": "our DFT code", "energy_above_hull_meV_per_atom": 0, "magnetic_order": "none"}, "run_times": {"this_property": ["Our DFT code, r²SCAN single point with Bader charges (9 atoms, 588 k-points): 25 s on 4 vCPUs (AMD EPYC)."]}}